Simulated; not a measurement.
{"reaction": "Ru(chd)(CO)2 + Si(OH)(OSiH3)3 → RuH(OSi(OSiH3)3)(chd)(CO)2", "site": "Si(OH)(OSiH3)3 stands for a lone silanol. The surface is silica.", "fragment": "Ru(chd)(CO)2 is a fragment of the precursor Ru(chd)(CO)3, and the cost of making it is left out.", "what": "Oxidative addition. It breaks H–O, and makes Ru–H and Ru–O.", "abbreviations": {"chd": "1,3-cyclohexadiene, C6H8"}, "about": "In area-selective deposition, unwanted growth often starts at a few sites or flaws of the surface that should stay bare. This is one first reaction at such a site, of a precursor, a fragment of one, an inhibitor, a co-reactant or a by-product. The second reactant is a small molecule that stands for one site of a surface, and its other groups only cap the bonds that would go on into the solid. It's free in the gas, so it lacks the solid's stiffness, crowding and neighbouring sites, and a cap that bends round and binds can set a value or a trend. Each molecule is taken as a monomer, though some dimerise, as many of Al's do. The entropies and rates are those of two free molecules, so they don't give a chance of sticking to a surface. The reaction was listed by rule, so the same pair may react faster in another way, and its molecules may never have been made. A complex may be held by a cap, and needn't be the lowest. Formulas show which atoms were joined at the start, and no multiple bonds.", "method": {"program": "PySCF 2.15.1, in Gaussian basis sets with density fitting. Elements beyond Kr have scalar-relativistic core potentials, and lighter ones no relativity.", "search": "The learned potential OrbMol-v2 searched each molecule's shapes, conformers and spins. It sought the path from random guesses with the bonds half made, and by drawing the free molecules together, and followed each saddle down on both sides. Isomers of one complex are taken to interconvert freely.", "structures": "The lowest few forms of each molecule and the lowest path's saddles were relaxed in ωB97X-D3(BJ), in def2-TZVP with def2-SVP on C and H. So were that path's intermediates, and the reactants' complex and the deepest one where the potential binds them by over 34 kJ/mol, in one whole spin. That functional also gave the harmonic vibrations (by finite differences), the dipoles, the Mayer bond orders and the Hirshfeld charges, whose free atoms are spherical, spin-restricted Hartree–Fock ones.", "energies": "Single points on those structures in def2-TZVPD, with no counterpoise correction. ωB97M-V is the main method, and each molecule has the spin that is lowest in it. Open shells are unrestricted, and so is a singlet saddle, pair's complex or molecule with a partly filled d shell, where ωB97X-D3(BJ) finds that lower. Those states were tested for stability only in that functional, from which the others start. The d⁰ molecules of Cr, Ru and Os were tested too, unless a doubt says otherwise, but are taken as open shells only where all four functionals prefer that by 8 kJ/mol or more, since exact exchange favours it. Other singlet molecules are restricted and untested. r²SCAN has no exact exchange, and usually puts barriers too low. Spin–orbit coupling is left out, but for the levels of free O, OH and halogen atoms, which are from separate first-order PBE0 runs in our DFT code.", "thermal_terms": "Ideal gases at 1 bar, of rigid rotors with unscaled harmonic vibrations, each in one conformer. The entropy of modes under about 100 cm⁻¹ is damped by Grimme's formula. All the methods share these terms.", "rates": "Transition-state theory from the free reactants over each saddle, with Eckart's tunnelling. That is in series with their meeting, as hard spheres 5 Å across, and with the products' parting, by detailed balance with such a meeting (or for a single product, with its falling apart at kT/h). They're forward rates, in the limit of high pressure, with any complex in a steady state. An error of 10 kJ/mol changes one eightfold at 300 °C. The shared entropies' error can be tenfold too, and isn't in the spread."}, "known_errors": ["Against measurements on small molecules, ωB97M-V missed three of our five marks. Its reaction enthalpies are off by 7 kJ/mol on average (8%) in 27 cases with no transition metal, which passed, and by 20 (24%) in 14 with one, which missed. Its 16 rates of abstraction are off threefold on average, which passed. Its 12 other rates are off twentyfold, and their changes between like cases by 106%, which missed. The worst are its only two of transition metals: Ti(NMe2)4 with NH3 is ten million times too slow, for no known reason, and Fe(CO)4 with H2, which changes spin, 20,000 times too fast. Its 20 activation energies are off by 7 kJ/mol (42%), which missed. In that order CCSD(T), which lacks that Ti case, is off by 6%, 16%, elevenfold, eightfold and 21%. Four more cases have no calculated rate. Nearly all the rates are of silanes and germanes, and none is of Mo, W, Ru, Rh or Ir, nor of an exchange between centres, a silylation, an addition to an oxo or a transfer of O.", "In 47 random cases with a rate, most of them small, a separate search from other random starts gave one over ten times higher in 1 (2%), by 300,000 times, and over ten times lower in 2.", "DFT refines only the potential's lowest saddle for a stage, unless that fails. ", "No site's model was checked against a measurement on a surface. So a small difference between two sites may be chance."], "molecules": {"Ru(chd)(CO)2": {"spin": "singlet", "charges_e": ["Ru +0.30"], "dipole_D": 2.56, "symmetry_number": 1}, "Si(OH)(OSiH3)3": {"spin": "singlet", "reacting_bonds": ["H–O 0.96 Å, order 0.93"], "dipole_D": 0.85, "symmetry_number": 1}, "RuH(OSi(OSiH3)3)(chd)(CO)2": {"spin": "singlet", "reacting_bonds": ["Ru–H 1.59 Å, order 0.79", "Ru–O 2.13 Å, order 0.49"], "charges_e": ["Ru +0.37"], "dipole_D": 6.16, "symmetry_number": 1}}, "the_parted_bond_in_the_product": "H–O 3.68 Å, order 0.00", "of_which_zero_point_kJ_mol": 1.2, "reaction_entropy_at_298_K_J_mol_K": -224.9, "paths": [{"whole_spin": "singlet", "tries": 360, "path": "The lowest found. A lower one may exist.", "stages": [{"saddle_between": "the reactants' complex and the product, by descents on the potential, whose saddle is like this one", "imaginary_mode_cm-1": "1167i", "enthalpy_over_the_free_reactants_at_298_K_kJ_mol": {"ωB97M-V": 54.2, "PW6B95-D3(BJ)": 65.4, "PBE0-D3(BJ)": 63.6, "r²SCAN-D4": 52.0, "range": "13.4 kJ/mol, 23% of their mean size", "signs": "agree"}, "of_which_zero_point_kJ_mol": -5.7, "entropy_at_298_K_J_mol_K": -227.5, "parting": ["H–O 1.47 Å, order 0.20"], "forming": ["Ru–H 1.61 Å, order 0.61", "Ru–O 2.18 Å, order 0.39"], "charge_on_the_first_reactants_atoms_e": 0.34, "structure_Å": "Ru 0.00 0.00 0.00; C 0.37 1.87 0.93; H 0.84 1.93 1.91; C -1.05 1.72 0.78; H -1.69 1.58 1.65; C -1.49 1.53 -0.56; H -2.52 1.18 -0.68; C -0.93 2.39 -1.68; H -1.17 1.91 -2.65; H -1.45 3.36 -1.68; C 0.59 2.58 -1.52; H 0.84 3.65 -1.41; H 1.12 2.23 -2.42; C 1.10 1.82 -0.31; H 2.20 1.78 -0.22; C 1.52 -0.97 0.62; O 2.47 -1.48 0.99; C 0.20 -0.59 -1.89; O 0.38 -0.87 -2.98; O -1.56 -1.36 0.68; H -0.50 -0.63 1.39; Si -1.50 -2.86 0.11; O -1.72 -2.88 -1.52; Si -2.93 -2.31 -2.46; H -2.77 -0.84 -2.66; H -4.25 -2.56 -1.82; H -2.87 -2.99 -3.77; O -2.69 -3.72 0.81; Si -3.87 -3.27 1.86; H -4.72 -4.46 2.12; H -4.71 -2.19 1.28; H -3.29 -2.80 3.14; O -0.07 -3.59 0.38; Si 1.01 -4.37 -0.59; H 0.35 -5.46 -1.34; H 1.61 -3.41 -1.55; H 2.08 -4.92 0.28"}], "lowest_complexes_found": [{"what": "the reactants' complex", "enthalpy_over_the_free_reactants_at_298_K_kJ_mol": {"ωB97M-V": -132.8, "PW6B95-D3(BJ)": -120.8, "PBE0-D3(BJ)": -131.8, "r²SCAN-D4": -124.8, "range": "12.0 kJ/mol, 9% of their mean size", "signs": "agree"}, "entropy_at_298_K_J_mol_K": -227.4, "parting": ["H–O 0.96 Å, order 0.92"], "forming": ["Ru–H 4.26 Å, order 0.00", "Ru–O 4.14 Å, order 0.00"], "other_bonds_between_the_two": ["Ru–Si 2.40 Å, order 0.75", "Ru–H 1.63 Å, order 0.57"], "charge_on_the_first_reactants_atoms_e": 0.19}]}], "rates": {"°C": [100, 200, 300, 400], "log10_rate_constant_cm3_per_molecule_and_s": {"ωB97M-V": [-25.5, -24.0, -22.9, -22.1], "PW6B95-D3(BJ)": [-27.1, -25.2, -23.9, -23.0], "PBE0-D3(BJ)": [-26.8, -25.0, -23.7, -22.8], "r²SCAN-D4": [-25.2, -23.7, -22.7, -21.9], "range": [1.9, 1.5, 1.2, 1.1]}, "ωB97M-V_log10_chance_per_collision": [-15.9, -14.3, -13.3, -12.6], "ωB97M-V_limited_at_300_°C_by": "a saddle", "ωB97M-V_tunnelling_factor_at_the_highest_saddle": [2.7, 1.8, 1.5, 1.3]}, "doubts": ["Some of these results are doubtful; see the notes after them."], "notes_on_the_results": {"doubts": ["On the potential the singlet saddle's descent towards the products stops in a strained form, about 38 kJ/mol over them. The way between the two wasn't sought, so the barrier may be higher.", "The product's values are for its lowest isomer, whose new ligands are 162° apart. The path may end in a higher isomer that has them side by side, and no way between the two was sought."]}, "run_times": ["search over shapes, conformers and spins, with the learned potential OrbMol-v2, 2 runs (18 to 19 atoms): 70 to 74 s each on 4 vCPUs (AMD EPYC).", "ωB97X-D3(BJ) relaxations and vibrations, and single points in four functionals, in PySCF (19 atoms): 1,998 s on 8 vCPUs (AMD EPYC).", "ωB97X-D3(BJ) relaxations and vibrations, and single points in four functionals, in PySCF (18 atoms): 841 s on 16 vCPUs (AMD EPYC).", "search over shapes, conformers and spins, with the learned potential OrbMol-v2 (37 atoms): 403 s on 16 vCPUs (AMD EPYC).", "ωB97X-D3(BJ) relaxations and vibrations, and single points in four functionals, in PySCF, 2 runs (37 atoms): 14,379 to 16,475 s each on 32 vCPUs (AMD EPYC, Intel Xeon).", "search for a reaction's path, with the learned potential OrbMol-v2, 3 runs (37 atoms): 2,415 to 3,527 s each on 16 vCPUs (AMD EPYC).", "ωB97X-D3(BJ) saddle search and vibrations, and single points in four functionals, in PySCF (37 atoms): 9,857 s on 32 vCPUs (AMD EPYC).", "ωB97X-D3(BJ) relaxation of a complex, its vibrations, and single points in four functionals, in PySCF (37 atoms): 15,722 s on 32 vCPUs (AMD EPYC)."]}